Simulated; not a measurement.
{"reaction": "Hf(CF3)4 → Hf(CF3)3 + CF3", "what": "Loss of CF3 from tetrakis(trifluoromethyl)hafnium as a radical, in the gas", "ligands": {"CF3": "trifluoromethyl"}, "about": "Each species is calculated as one uncharged molecule in vacuum, in its lowest form found, whatever its form in a real solid, liquid or vapour. Molecules are chosen to fill series, and some have never been made.", "series": ["Loss of CF3 from M(CF3)4 as a radical, in the gas", "Loss of X from HfX4 as a radical, in the gas", "Loss of CF3 from Hf(CF3)Z3 as a radical, in the gas"], "method": {"program": "The DFT code, in Gaussian basis sets, with all electrons and scalar relativity (X2C).", "structures": "Shapes, conformers and spins were searched with the learned potential OrbMol-v2. The lowest few of each spin were then relaxed in PBE0-D3(BJ), which also gave the harmonic vibrations. That used x2c-TZVPPall on C and H, and the energies' basis on other atoms."}, "no_result": "No intact minimum of Hf(CF3)3 was found: in PBE0-D3(BJ) it rearranged as it relaxed, with 2 C–F bonds broken.", "run_times": ["search over shapes, conformers and spins, with the learned potential OrbMol-v2, 3 runs (4 to 17 atoms): 13 to 105 s each on 4 vCPUs (AMD EPYC).", "PBE0-D3(BJ) relaxations and vibrations, in the DFT code (17 atoms): 1,305 s on 16 vCPUs (AMD EPYC).", "single points in four functionals, with PBE0's charges and bond orders, in the DFT code (17 atoms): 146 s on 16 vCPUs (AMD EPYC).", "PBE0-D3(BJ) relaxations and vibrations, in the DFT code (13 atoms): 1,198 s on 8 vCPUs (AMD EPYC).", "PBE0-D3(BJ) relaxations and vibrations, in the DFT code (4 atoms): 25 s on 4 vCPUs (AMD EPYC).", "single points in four functionals, with PBE0's charges and bond orders, in the DFT code (4 atoms): 10 s on 4 vCPUs (AMD EPYC)."]}